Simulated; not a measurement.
{"material": "P-4m2 Ga₂AsP(112) [zincblende (110)] on Pnma GdScO₃(100)", "family": "junctions of semiconductors and insulators", "design": {"substrate": "GdScO3", "film": "Ga2AsP", "fit": 1}, "method": "One abrupt interface between two stoichiometric slabs in vacuum, at 0 K, with the film strained to the substrate. Indices are on the axes of each space group's standard setting. Each crystal was relaxed beforehand in r²SCAN+rVV10 in VASP. The learned potential PET-MAD ranked its faces and endings, and with D3 chose the arrangement, and but for magnetic metals and some other magnets set the film's thinning and inner displacements and each slab's far face, which DFT holds as they are. r²SCAN+rVV10 in our DFT code (PAW, 480 eV, dipole correction) relaxed up to 6 Å on each side of the interface, and the same atoms of each slab alone, for up to three pairs of endings. The values are those of the pair with the highest work of separation less the cost of its two cuts, which is the potential's less what the bare slabs gain in DFT. Band edges are those of the unstrained bulk crystals in HSE06, plus any spin–orbit shift from r²SCAN in VASP, lined up by the atoms' potentials in each slab's middle, and followed to the interface along any field there.", "check_against_measurements": {"summary": "The valence offsets were compared with published measurements on 103 pairs, whatever face was measured, and the conduction offsets on 40, many of them derived from measured gaps. They were 0.91 and 0.93 eV off (root mean square). Half of the valence offsets were within 0.38 eV, but 19 missed by over 1 eV, and the worst by 3.9 eV. Sorted afterwards, those with a face that is said to be made neutral by a partly filled plane, or with a warning of a field, did no better than predicting no change, and those with a gap of over 6 eV were about 1.2 eV off. The work and the dipole are unchecked. About a fifth of the library was added after this comparison: most of its magnets, ordered alloys and semimetals, every crystal of over 24 atoms, and those with Pr, Nd or a noble gas.", "properties": {"valence offset": {"bar": "missed, with a mean error in a change of 0.92 eV, against a bar of 0.35 and 1.76 for predicting no change", "least_change_taken_as_resolved": "0.95 eV"}, "conduction offset": {"bar": "missed, with a mean error in a change of 0.70 eV, against a bar of 0.35 and 1.42 for predicting no change", "least_change_taken_as_resolved": "0.95 eV"}}}, "known_limit": "Where our DFT code holds a lanthanide's 4f shell in the core, it uses pslibrary's PAW files with an added f projector. That projector was set by agreement with VASP, so a repeat in VASP isn't wholly independent.", "warnings": ["The 4f electrons of Gd are held in the core, as for a trivalent atom, by pslibrary's PAW files with an added f projector that was set by agreement with VASP.", "Ga₂AsP is a small ordered cell, which stands for a crystal whose mixed atoms are usually disordered. Its gap and band edges may differ from a random one's by a few tenths of an eV.", "Nothing tests how far the two crystals would react in time, or whether this interface could be grown. Other faces, endings or oxygen contents can give very different values."], "substrate": {"formula": "GdScO3", "space_group": "Pnma", "lattice_lengths_A": [5.74, 7.91, 5.451], "face": "(100)", "cells_in_the_ending": 1, "outer_planes_before_relaxing": "O₂, GdO at 0.8 Å, Sc₂O at 1.2 Å, Gd at 1.5 Å", "on_the_relaxed_bare_face": "each element's outermost atom lies at a depth of 0.0 Å for O, 0.7 Å for Gd and 0.9 Å for Sc", "hse06_gap_eV": 6.28, "r2scan_rvv10_gap_without_spin_orbit_coupling_eV": 5.03, "spin_orbit_coupling_included": true, "bare_ionisation_energy_eV": 7.05, "bare_electron_affinity_eV": 0.76}, "film": {"formula": "Ga2AsP", "space_group": "P-4m2", "lattice_lengths_A": [3.912, 3.912, 5.561], "face": "(112)", "cells_in_the_ending": 1, "outer_planes_before_relaxing": "Ga₂AsP, Ga₂AsP at 2.0 Å", "on_the_relaxed_bare_face": "each element's outermost atom lies at a depth of 0.0 Å for As, 0.1 Å for P and 0.7 Å for Ga", "note": "The lattice lengths are the unstrained crystal's, and the bare levels the strained film's.", "hse06_gap_eV": 1.76, "r2scan_rvv10_gap_without_spin_orbit_coupling_eV": 1.45, "spin_orbit_coupling_included": true, "bare_ionisation_energy_eV": 5.38, "bare_electron_affinity_eV": 3.62}, "fit": "1 cell of Ga₂AsP(112) on 1 of GdScO₃(100), with [1-10] along [001], in 43.1 Å² and 118 atoms; the film is strained by +0.8% and −1.5% in the plane and +0.5% along its normal", "values": {"valence_offset_eV": 2.96, "conduction_offset_eV": -1.56, "work_of_separation_J_per_m2": 1.39, "shortest_distance_across_A": 1.92, "interface_dipole_eV": 1.3, "alignment": "straddling (type I), with the lower conduction edge in Ga₂AsP and the higher valence edge in Ga₂AsP"}, "standard_errors": {}, "definitions": {"valence_offset_eV": "The film's valence edge less the substrate's.", "conduction_offset_eV": "The film's conduction edge less the substrate's.", "work_of_separation_J_per_m2": "The energy to part the interface into two relaxed slabs, with the film still strained.", "shortest_distance_across_A": "The shortest distance between an atom of the substrate and one of the film.", "interface_dipole_eV": "How far joining raises the film's levels against the substrate's, from where a common vacuum level puts them."}, "search": ["the learned potential PET-MAD, with D3's dispersion, relaxed 32 placings, and has a work of separation of 1.42 J/m² for this one", "GdScO₃ ends, before relaxing and in one cell of its face, in O₂, GdO at 0.8 Å, Sc₂O at 1.2 Å, Gd at 1.5 Å", "Ga₂AsP ends, before relaxing and in one cell of its face, in Ga₂AsP, Ga₂AsP at 2.0 Å", "Ga₂AsP's indices are on its ordered cell's axes, and its (112) is the (110) face of its parent zincblende", "the potential has no spin, and was given Y in place of Gd"], "other_endings": [], "bonding": "shortest distance across 1.92 Å (Ga–O, the film's atom first); contacts within 1.17 times their covalent radii and 0.7 Å of both atoms' shortest: Ga–O 4.6 per nm² at 1.92 Å, As–Gd 2.3 per nm² at 2.85 Å, P–Gd 2.3 per nm² at 3.30 Å", "structure": {"cell_A": [[5.451, 0.0, 0.0], [0.0, 7.91, 0.0], [0.0, 0.0, 56.0]], "symbols": "O O Gd O Sc Sc O Gd O O O O Gd O Sc Sc O Gd O O O O Gd O Sc Sc O Gd O O O O Gd O Sc Sc O Gd O O O O Gd O Sc Sc O Gd O O O O Gd O Sc Sc O Gd O O O O Gd O Sc Sc O Gd O O Ga As P Ga Ga As P Ga Ga As P Ga Ga As P Ga Ga As P Ga Ga As P Ga Ga As P Ga Ga As P Ga Ga As P Ga Ga As P Ga Ga As P Ga Ga As P Ga", "substrate_atoms": 70, "positions_from_the_learned_potential_A": [[3.46, 3.82, 6.78], [3.46, 0.14, 6.78], [2.82, 5.93, 7.46], [0.58, 1.98, 7.22], [5.28, 0.12, 7.63], [5.28, 3.84, 7.63], [4.93, 5.93, 7.79], [2.66, 1.98, 7.77], [1.58, 4.5, 8.72], [1.58, 7.36, 8.72], [4.43, 3.44, 9.37], [4.43, 0.51, 9.37], [0.15, 5.93, 10.05], [2.0, 1.98, 10.05], [2.69, 0.02, 10.4], [2.69, 3.94, 10.4], [3.4, 5.93, 10.64], [5.34, 1.98, 10.79], [1.07, 4.5, 11.55], [1.07, 7.37, 11.55], [3.77, 3.44, 12.14], [3.77, 0.51, 12.14], [2.63, 5.93, 12.9], [0.68, 1.98, 12.96], [0.0, 0.0, 13.26], [0.0, 3.95, 13.26], [4.77, 5.93, 13.55], [2.83, 1.98, 13.61], [1.68, 4.47, 14.37], [1.68, 7.4, 14.37], [4.41, 3.44, 15.01], [4.41, 0.51, 15.01], [0.1, 5.93, 15.77], [2.05, 1.98, 15.83], [2.73, 0.0, 16.13], [2.73, 3.95, 16.13], [3.41, 5.93, 16.42], [5.35, 1.98, 16.48], [1.04, 4.47, 17.24], [1.04, 7.4, 17.24], [3.77, 3.44, 17.88], [3.77, 0.51, 17.88], [2.63, 5.93, 18.64], [0.68, 1.98, 18.7], [0.0, 0.0, 19.0], [0.0, 3.95, 19.0], [4.77, 5.93, 19.29], [2.83, 1.98, 19.35], [1.68, 4.47, 20.11], [1.68, 7.4, 20.11], [4.42, 3.43, 20.74], [4.4, 0.54, 20.72], [0.09, 5.93, 21.55], [2.06, 1.98, 21.58], [2.75, 7.9, 21.8], [2.74, 3.97, 21.8], [3.38, 5.93, 22.1], [5.34, 1.98, 22.17], [1.09, 4.45, 22.96], [1.08, 7.43, 22.93], [3.81, 3.47, 23.57], [3.83, 0.53, 23.53], [2.7, 5.89, 24.31], [0.57, 1.98, 24.31], [0.06, 7.84, 24.64], [0.04, 4.03, 24.68], [4.87, 5.94, 24.49], [2.65, 1.97, 24.72], [1.87, 4.14, 25.63], [1.9, 7.66, 25.6], [0.28, 5.93, 48.55], [1.4, 3.89, 49.22], [1.36, 0.01, 49.1], [0.19, 1.93, 48.52], [2.58, 0.02, 47.07], [3.92, 5.9, 46.98], [3.92, 1.96, 46.94], [2.54, 3.88, 47.03], [5.31, 1.98, 45.02], [1.23, 7.87, 45.02], [1.21, 3.93, 45.03], [5.29, 5.87, 44.96], [2.56, 3.94, 43.08], [3.93, 1.94, 43.04], [3.92, 5.89, 43.04], [2.56, 7.85, 43.0], [5.29, 5.91, 41.11], [1.2, 3.91, 41.07], [1.19, 7.86, 41.07], [5.29, 1.9, 41.03], [2.56, 7.88, 39.14], [3.93, 5.87, 39.1], [3.92, 1.92, 39.1], [2.56, 3.87, 39.06], [5.29, 1.93, 37.16], [1.2, 7.84, 37.12], [1.19, 3.89, 37.12], [5.29, 5.84, 37.08], [2.56, 3.9, 35.19], [3.93, 1.9, 35.15], [3.92, 5.85, 35.15], [2.56, 7.8, 35.11], [5.29, 5.87, 33.22], [1.2, 3.86, 33.18], [1.19, 7.82, 33.18], [5.29, 1.86, 33.14], [2.55, 7.86, 31.24], [3.91, 5.85, 31.26], [3.92, 1.89, 31.21], [2.57, 3.83, 31.17], [5.28, 1.93, 29.27], [1.19, 7.82, 29.23], [1.18, 3.86, 29.26], [5.28, 5.8, 29.28], [2.61, 4.01, 27.4], [4.05, 1.92, 27.17], [4.08, 5.8, 27.32], [2.71, 7.7, 27.34]], "relaxed_positions_A": [[3.46, 3.82, 6.78], [3.46, 0.14, 6.78], [2.82, 5.93, 7.46], [0.58, 1.98, 7.22], [5.28, 0.12, 7.63], [5.28, 3.84, 7.63], [4.93, 5.93, 7.79], [2.66, 1.98, 7.77], [1.58, 4.5, 8.72], [1.58, 7.36, 8.72], [4.43, 3.44, 9.37], [4.43, 0.51, 9.37], [0.15, 5.93, 10.05], [2.0, 1.98, 10.05], [2.69, 0.02, 10.4], [2.69, 3.94, 10.4], [3.4, 5.93, 10.64], [5.34, 1.98, 10.79], [1.07, 4.5, 11.55], [1.07, 7.37, 11.55], [3.77, 3.44, 12.14], [3.77, 0.51, 12.14], [2.63, 5.93, 12.9], [0.68, 1.98, 12.96], [0.0, 0.0, 13.26], [0.0, 3.95, 13.26], [4.77, 5.93, 13.55], [2.83, 1.98, 13.61], [1.68, 4.47, 14.37], [1.68, 7.4, 14.37], [4.41, 3.44, 15.01], [4.41, 0.51, 15.01], [0.1, 5.93, 15.77], [2.05, 1.98, 15.83], [2.73, 0.0, 16.13], [2.73, 3.95, 16.13], [3.41, 5.93, 16.42], [5.35, 1.98, 16.48], [1.04, 4.47, 17.24], [1.04, 7.4, 17.24], [3.77, 3.44, 17.88], [3.77, 0.51, 17.88], [2.63, 5.93, 18.64], [0.68, 1.98, 18.7], [0.0, 0.0, 19.0], [0.0, 3.95, 19.0], [4.77, 5.93, 19.29], [2.83, 1.98, 19.35], [1.68, 4.47, 20.11], [1.68, 7.4, 20.11], [4.41, 3.45, 20.73], [4.41, 0.52, 20.72], [0.08, 5.93, 21.6], [2.09, 1.98, 21.62], [2.75, 7.9, 21.81], [2.74, 3.96, 21.81], [3.33, 5.93, 22.08], [5.35, 1.98, 22.2], [1.1, 4.39, 22.99], [1.1, 7.47, 22.97], [3.82, 3.49, 23.58], [3.84, 0.49, 23.55], [2.69, 5.9, 24.33], [0.51, 1.98, 24.38], [0.05, 7.84, 24.69], [0.03, 4.03, 24.73], [4.91, 5.94, 24.41], [2.64, 1.97, 24.75], [1.85, 4.13, 25.67], [1.88, 7.67, 25.64], [0.3, 5.93, 48.59], [1.43, 3.9, 49.26], [1.39, 0.01, 49.14], [0.22, 1.94, 48.56], [2.6, 0.02, 47.11], [3.95, 5.9, 47.02], [3.95, 1.96, 46.98], [2.57, 3.89, 47.07], [5.34, 1.98, 45.05], [1.25, 7.87, 45.06], [1.24, 3.93, 45.07], [5.32, 5.87, 45.0], [2.59, 3.95, 43.12], [3.96, 1.94, 43.08], [3.94, 5.9, 43.08], [2.59, 7.85, 43.04], [5.31, 5.91, 41.15], [1.23, 3.91, 41.11], [1.22, 7.87, 41.11], [5.32, 1.91, 41.07], [2.59, 7.88, 39.17], [3.96, 5.88, 39.13], [3.94, 1.92, 39.14], [2.59, 3.88, 39.1], [5.31, 1.94, 37.2], [1.23, 7.84, 37.16], [1.22, 3.89, 37.16], [5.32, 5.84, 37.12], [2.59, 3.9, 35.23], [3.96, 1.9, 35.19], [3.94, 5.86, 35.19], [2.59, 7.81, 35.15], [5.31, 5.87, 33.26], [1.23, 3.87, 33.22], [1.22, 7.82, 33.22], [5.32, 1.87, 33.18], [2.58, 7.86, 31.28], [3.95, 5.85, 31.27], [3.95, 1.89, 31.24], [2.6, 3.83, 31.22], [5.31, 1.93, 29.31], [1.23, 7.83, 29.26], [1.21, 3.86, 29.3], [5.32, 5.81, 29.28], [2.64, 3.99, 27.42], [4.09, 1.93, 27.2], [4.12, 5.79, 27.3], [2.74, 7.71, 27.36]], "largest_force_eV_per_A": 0.019}, "run_times": ["structure search with the learned potential PET-MAD and D3 (118 atoms): 206 s on 16 vCPUs (Intel Xeon).", "r²SCAN+rVV10 potentials and edges of a bulk crystal in our DFT code (20 atoms): 10 s on 16 vCPUs (AMD EPYC).", "HSE06 band edges of a bulk crystal in our DFT code (20 atoms): 62 s on 60 vCPUs (AMD EPYC).", "r²SCAN+rVV10 potentials and edges of a bulk crystal in our DFT code (4 atoms): 7 s on 16 vCPUs (Intel Xeon).", "HSE06 band edges of a bulk crystal in our DFT code (4 atoms): 6 s on 16 vCPUs (AMD EPYC).", "r²SCAN+rVV10 relaxation of a slab in our DFT code, 2 runs (70 to 118 atoms): 115 to 1,815 s each on 16 vCPUs (AMD EPYC, Intel Xeon).", "r²SCAN+rVV10 single point of a slab in our DFT code, 2 runs (70 to 118 atoms): 218 to 954 s each on 16 vCPUs (Intel Xeon).", "r²SCAN+rVV10 relaxation of a slab in our DFT code (48 atoms): 87 s on 16 vCPUs (Intel Xeon).", "r²SCAN+rVV10 single point of a slab in our DFT code (48 atoms): 109 s on 16 vCPUs (Intel Xeon)."]}